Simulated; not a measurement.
{"subject": "Diffusion of F along the (10-11)[1-210] symmetric tilt boundary of Ru (hcp)", "series": ["Solutes and the host's own atoms diffusing along the (10-11)[1-210] symmetric tilt boundary of Ru (hcp), in which the moving element changes", "Diffusion of F along grain boundaries of Ru (hcp), in which the boundary changes", "Diffusion of F along the (10-11)[1-210] symmetric tilt boundary of metals, in which the host changes"], "method": "Plane-wave PAW r²SCAN, at a cutoff of 570 eV, with no spin–orbit coupling, zero-point energy, tunnelling or entropy. The periodic cell has 140 sites and one defect, 8.3 Å from its images. Its size is fixed, as are the atoms at its second boundary, 14.4 Å away. The perfect crystal's cell has 96 sites, and meshes that are about as dense. A learned potential proposed the defect's forms and the hops between them, some of several atoms at once, within about 4.5 Å of the boundary. An optimiser of ours then relaxed on r²SCAN's forces the forms that might be lowest, and the forms and saddles of the lowest routes, aiming at 0.03 eV/Å, on 6 k-points and with a Gaussian smearing of 0.25 eV. Those runs had no spin. It passed by those of the host's hops that the potential, corrected by the case's DFT results, put about 0.3 eV or more under their route's top. Hops in which atoms pass from site to site in a ring round the cell were left out. Each relaxed hop was traced from end to end, in steps that move no atom by more than about 1 Å, so a short one may have no points but its ends and its top. No frequencies were calculated. Each energy is a single point on 29 k-points, with a search for lower electronic states, extrapolated from a smearing of 0.15 eV. There the program solves a few k-points and interpolates to the rest, and the search's trials take a coarser mesh. The other methods are such single points on r²SCAN's deciding structures, on 29 k-points, scaled to their own volume of Ru: PBEsol (510 eV, lengths × 0.9954) and RPBE (510 eV, lengths × 1.0116). Lengths, charges and moments are r²SCAN's. A route is a chain of hops that carries F on without end, at least partly along the named direction, and its migration barrier is its highest point over that defect's lowest form. A guest and its vacancy or extra atom travel together, within about half the cell's width, so routes on which they part are left out. Each activation energy counts from the lowest state in its own cell, so where the boundary binds the mover it can have a higher one than the crystal and still carry more. An activation energy adds the cost of forming that defect from the lowest state of F in the same cell, with the host's atoms taken from or given to the perfect crystal.", "known_errors": "In random cases without a gap, a second search, twice as hard and on another potential, changed the easiest direction's value by 0.03 eV on average (2% of the mean value), and by over 0.1 eV in 4 of 32, and the other direction's by 0.02 eV on average (1% of the mean value), and by over 0.1 eV in 3 of 32. In tests, mostly of metals' grain boundaries, a new search in a cell of about twice the area changed the easiest direction's value by 0.15 eV on average (8% of the mean value), and by over 0.1 eV in 7 of 12, and the other direction's by 0.13 eV on average (6% of the mean value), and by over 0.1 eV in 3 of 11. One ordered boundary or interface at 0 K isn't a real one, which is more disordered and has many routes.", "lab_check": "This sort missed its lab check, of activation energies in metals. Differences between guests in one metal were off by 0.41 eV, or 148% of their measured size. Differences between metals' self-diffusion were off by 0.50 eV, or 54% of their measured size. Most guests' measurements are of the triple product, which includes segregation, and were compared with the route's top over the guest in the perfect crystal. The median of three of our higher-energy boundaries stood for a polycrystal. Each was taken in its easiest direction, though a real polycrystal needs the harder ones too.", "clean_boundary": {"method": "r²SCAN", "crystal": "hcp", "disorientation_deg": 57.59, "energy_J_m2": 0.591, "excess_volume_A": 0.06, "work_of_separation_J_m2": 5.73, "roomiest_hole_radius_A": 1.89, "roomiest_hole_radius_in_the_bulk_A": 1.89, "repeat_in_coincidence_cells": 1, "found_by": "A search of 1,969 trials on interatomic potentials, ranked by the learned PET-MAD, varied the grains' slide, the boundary's number of atoms and its repeat, at the crystal's composition. r²SCAN relaxed the lowest candidates, and this is the lowest of those that ended soundly, or the simplest that ties with it."}, "in_the_perfect_crystal": [{"defect": "F on a site", "searched": {"PET-MAD": {"starts": 5, "forms": 1}, "r²SCAN": {"forms": 1}}, "forms": [{"form": "A", "F": {"neighbours_A": {"Ru": [2.14, 2.15, 2.15]}, "next_atom_beyond_those_A": 2.85, "Voronoi_volume_A3": 13.5, "from_the_nearest_Ru_site_A": 0.73, "Bader_charge_e": -0.68}, "over_the_lowest_form_eV": {"r²SCAN": 0.0}}], "lowest_form_over_the_lowest_state_of_F_here_eV": {"r²SCAN": 0.0, "PBEsol": 0.0, "RPBE": 0.0}}, {"defect": "F in place of Ru, with one Ru vacancy", "not_calculated": "The learned potential put this defect's forms, and any routes that it found, over 1 eV above another's."}, {"defect": "F as an interstitial", "searched": {"PET-MAD": {"starts": 23, "forms": 2, "paths": 28}, "r²SCAN": {"forms": 2, "paths": 4, "further_tops_looked_at": 2}}, "forms": [{"form": "A", "F": {"neighbours_A": {"Ru": [1.93, 1.98, 1.98, 1.98]}, "next_atom_beyond_those_A": 2.79, "Voronoi_volume_A3": 10.5, "Bader_charge_e": -0.7}, "over_the_lowest_form_eV": {"r²SCAN": 0.0}}, {"form": "B", "F": {"neighbours_A": {"Ru": [1.99, 1.99, 1.99, 2.31, 2.32, 2.32]}, "next_atom_beyond_those_A": 3.18, "Voronoi_volume_A3": 9.8, "Bader_charge_e": -0.73}, "over_the_lowest_form_eV": {"r²SCAN": 0.23}}], "lowest_form_over_the_lowest_state_of_F_here_eV": {"r²SCAN": 1.39, "PBEsol": 1.48, "RPBE": 1.5}, "main_hops": [{"hop": 1, "between_forms": ["B", "B"], "atoms_that_move_A": [["F", 2.13]], "F_at_the_top": {"neighbours_A": {"Ru": [1.89, 1.89, 1.89]}, "next_atom_beyond_those_A": 2.69, "Voronoi_volume_A3": 10.0, "Bader_charge_e": -0.7}, "top_over_its_two_ends_eV": {"r²SCAN": [0.32, 0.32]}, "top_over_the_lowest_form_eV": {"r²SCAN": 0.55}}], "lowest_route_in_any_direction": {"hops_in_a_repeat": 2, "repeat_A": 4.26, "highest_hop": 1, "migration_barrier_eV": {"r²SCAN": 0.55, "PBEsol": 0.45, "RPBE": 0.44}}}], "at_the_boundary": [{"defect": "F on a site", "searched": {"PET-MAD": {"starts": 22, "forms": 7}, "r²SCAN": {"forms": 4}}, "forms": [{"form": "A", "F": {"height_A": 1.83, "neighbours_A": {"Ru": [2.15, 2.29]}, "next_atom_beyond_those_A": 2.59, "Voronoi_volume_A3": 14.0, "from_the_nearest_Ru_site_A": 0.52, "Bader_charge_e": -0.71}, "over_the_lowest_form_eV": {"r²SCAN": 0.0}}, {"form": "B", "F": {"height_A": 0.16, "neighbours_A": {"Ru": [2.18, 2.18, 2.18, 2.47]}, "next_atom_beyond_those_A": 2.8, "Voronoi_volume_A3": 13.1, "from_the_nearest_Ru_site_A": 0.67, "Bader_charge_e": -0.7}, "over_the_lowest_form_eV": {"r²SCAN": 0.07}}, {"form": "C", "F": {"height_A": 2.51, "neighbours_A": {"Ru": [2.12, 2.2, 2.21]}, "next_atom_beyond_those_A": 2.82, "Voronoi_volume_A3": 13.8, "from_the_nearest_Ru_site_A": 0.64, "Bader_charge_e": -0.69}, "over_the_lowest_form_eV": {"r²SCAN": 0.1}}], "lowest_form_over_the_lowest_state_of_F_here_eV": {"r²SCAN": 0.0, "PBEsol": 0.0, "RPBE": 0.0}}, {"defect": "F in place of Ru, with one Ru vacancy", "searched": {"PET-MAD": {"starts": 134, "forms": 104, "paths": 702}, "r²SCAN": {"forms": 13, "paths": 11, "further_tops_looked_at": 4}}, "forms": [{"form": "A", "F": {"height_A": 0.0, "neighbours_A": {"Ru": [2.14, 2.14, 2.32]}, "next_atom_beyond_those_A": 2.84, "Voronoi_volume_A3": 15.1, "from_the_nearest_Ru_site_A": 1.35, "Bader_charge_e": -0.7}, "emptiest_Ru_site_before_it_was_emptied": {"height_A": 0.0, "neighbours_A": {"Ru": [2.53, 2.53, 2.61, 2.61, 2.61, 2.61, 2.62, 2.62, 2.62, 2.7, 2.7]}, "next_atom_beyond_those_A": 3.7, "Voronoi_volume_A3": 13.0}, "nearest_atom_to_that_site_now_A": 1.36, "F_to_that_A": 1.36, "over_the_lowest_form_eV": {"r²SCAN": 0.0}}, {"form": "B", "F": {"height_A": 0.98, "neighbours_A": {"Ru": [2.22, 2.27, 2.31, 2.32]}, "next_atom_beyond_those_A": 3.03, "Voronoi_volume_A3": 16.0, "from_the_nearest_Ru_site_A": 1.3, "Bader_charge_e": -0.72}, "emptiest_Ru_site_before_it_was_emptied": {"height_A": 0.0, "neighbours_A": {"Ru": [2.53, 2.53, 2.61, 2.61, 2.61, 2.61, 2.62, 2.62, 2.62, 2.7, 2.7]}, "next_atom_beyond_those_A": 3.7, "Voronoi_volume_A3": 13.0}, "nearest_atom_to_that_site_now_A": 1.32, "F_to_that_A": 1.32, "over_the_lowest_form_eV": {"r²SCAN": 0.41}}, {"form": "C", "F": {"height_A": 1.02, "neighbours_A": {"Ru": [2.16, 2.17, 2.41, 2.64]}, "next_atom_beyond_those_A": 2.94, "Voronoi_volume_A3": 16.8, "from_the_nearest_Ru_site_A": 1.32, "Bader_charge_e": -0.71}, "emptiest_Ru_site_before_it_was_emptied": {"height_A": 1.88, "neighbours_A": {"Ru": [2.61, 2.61, 2.61, 2.67, 2.68, 2.68, 2.7, 2.7, 2.72, 2.72, 2.72, 2.72]}, "next_atom_beyond_those_A": 3.76, "Voronoi_volume_A3": 13.6}, "nearest_atom_to_that_site_now_A": 1.43, "F_to_that_A": 1.43, "over_the_lowest_form_eV": {"r²SCAN": 1.06}}, {"form": "D", "F": {"height_A": 1.82, "neighbours_A": {"Ru": [2.15, 2.31, 2.5, 2.58, 2.71, 2.71]}, "next_atom_beyond_those_A": 2.88, "Voronoi_volume_A3": 13.9, "from_the_nearest_Ru_site_A": 0.57, "Bader_charge_e": -0.71}, "emptiest_Ru_site_before_it_was_emptied": {"height_A": 0.0, "neighbours_A": {"Ru": [2.53, 2.53, 2.61, 2.61, 2.61, 2.61, 2.62, 2.62, 2.62, 2.7, 2.7]}, "next_atom_beyond_those_A": 3.7, "Voronoi_volume_A3": 13.0}, "nearest_atom_to_that_site_now_A": 2.4, "F_to_that_A": 3.39, "over_the_lowest_form_eV": {"r²SCAN": 1.37}}, {"form": "E", "F": {"height_A": 1.12, "neighbours_A": {"Ru": [2.15, 2.23, 2.27]}, "next_atom_beyond_those_A": 2.72, "Voronoi_volume_A3": 15.0, "from_the_nearest_Ru_site_A": 1.28, "Bader_charge_e": -0.7}, "emptiest_Ru_site_before_it_was_emptied": {"height_A": 0.0, "neighbours_A": {"Ru": [2.53, 2.53, 2.61, 2.61, 2.61, 2.61, 2.62, 2.62, 2.62, 2.7, 2.7]}, "next_atom_beyond_those_A": 3.7, "Voronoi_volume_A3": 13.0}, "nearest_atom_to_that_site_now_A": 1.33, "F_to_that_A": 1.33, "host_atoms_well_off_their_sites": 1, "over_the_lowest_form_eV": {"r²SCAN": 2.41}}], "lowest_form_over_the_lowest_state_of_F_here_eV": {"r²SCAN": 0.68, "PBEsol": 0.78, "RPBE": 0.68}, "main_hops": [{"hop": 1, "between_forms": ["E", "one that isn't listed"], "atoms_that_move_A": [["Ru", 1.3]], "Ru_at_the_top": {"height_A": 0.04, "neighbours_A": {"F": [2.15], "Ru": [2.37, 2.39, 2.45, 2.69, 2.76, 2.8, 2.81, 2.83]}, "next_atom_beyond_those_A": 3.45, "Voronoi_volume_A3": 13.9, "Bader_charge_e": 0.24}, "top": "Its higher end, as no barrier was found between the two.", "top_over_the_lowest_form_eV": {"r²SCAN": 2.41}}, {"hop": 2, "between_forms": ["D", "E"], "atoms_that_move_A": [["Ru", 1.38], ["F", 1.13]], "F_at_the_top": {"height_A": 1.44, "neighbours_A": {"Ru": [2.22, 2.27, 2.29, 2.42]}, "next_atom_beyond_those_A": 2.8, "Voronoi_volume_A3": 14.4, "Bader_charge_e": -0.72}, "top_over_its_two_ends_eV": {"r²SCAN": [1.11, 0.08]}, "top_over_the_lowest_form_eV": {"r²SCAN": 2.48}}, {"hop": 3, "between_forms": ["one that isn't listed", "one that isn't listed"], "atoms_that_move_A": [["Ru", 2.66], ["F", 1.13]], "F_at_the_top": {"height_A": 0.63, "neighbours_A": {"Ru": [2.16, 2.2, 2.28, 2.35]}, "next_atom_beyond_those_A": 2.84, "Voronoi_volume_A3": 13.5, "Bader_charge_e": -0.72}, "top_over_the_lowest_form_eV": {"r²SCAN": 2.5}}, {"hop": 4, "between_forms": ["C", "B"], "atoms_that_move_A": [["Ru", 2.63], ["F", 1.25]], "F_at_the_top": {"height_A": 1.34, "neighbours_A": {"Ru": [2.09, 2.13, 2.16]}, "next_atom_beyond_those_A": 2.74, "Voronoi_volume_A3": 14.4, "Bader_charge_e": -0.71, "moment_muB": 0.02}, "top_over_its_two_ends_eV": {"r²SCAN": [2.02, 2.67]}, "top_over_the_lowest_form_eV": {"r²SCAN": 3.08}}], "lowest_route_along_[1-210]": {"hops_in_a_repeat": 6, "repeat_A": {"[1-210]": 2.7, "[10-1-2]": 0.0}, "highest_hop": 3, "migration_barrier_eV": {"r²SCAN": 2.5, "PBEsol": 2.65, "RPBE": 2.36}}, "lowest_route_along_[10-1-2]": {"hops_in_a_repeat": 5, "repeat_A": {"[1-210]": 1.35, "[10-1-2]": 4.86}, "highest_hop": 4, "migration_barrier_eV": {"r²SCAN": 3.08, "PBEsol": 3.29, "RPBE": 2.87}}}, {"defect": "F as an interstitial", "searched": {"PET-MAD": {"starts": 62, "forms": 11, "paths": 95}, "r²SCAN": {"forms": 4, "paths": 4}}, "forms": [{"form": "A", "F": {"height_A": 1.07, "neighbours_A": {"Ru": [1.97, 2.02, 2.06, 2.06]}, "next_atom_beyond_those_A": 2.62, "Voronoi_volume_A3": 11.1, "Bader_charge_e": -0.71}, "over_the_lowest_form_eV": {"r²SCAN": 0.0}}, {"form": "B", "F": {"height_A": 1.44, "neighbours_A": {"Ru": [1.97, 2.08, 2.08, 2.26, 2.26]}, "next_atom_beyond_those_A": 2.66, "Voronoi_volume_A3": 10.4, "Bader_charge_e": -0.72}, "over_the_lowest_form_eV": {"r²SCAN": 0.08}}, {"form": "C", "F": {"height_A": 2.59, "neighbours_A": {"Ru": [1.97, 2.0, 2.01, 2.01]}, "next_atom_beyond_those_A": 2.82, "Voronoi_volume_A3": 10.7, "Bader_charge_e": -0.7}, "over_the_lowest_form_eV": {"r²SCAN": 0.85}}, {"form": "D", "F": {"height_A": 3.1, "neighbours_A": {"Ru": [2.0, 2.05, 2.05, 2.31, 2.31, 2.45]}, "next_atom_beyond_those_A": 3.05, "Voronoi_volume_A3": 10.3, "Bader_charge_e": -0.73}, "over_the_lowest_form_eV": {"r²SCAN": 1.09}}], "lowest_form_over_the_lowest_state_of_F_here_eV": {"r²SCAN": 0.69, "PBEsol": 0.75, "RPBE": 0.85}, "main_hops": [{"hop": 1, "between_forms": ["A", "B"], "atoms_that_move_A": [["F", 1.42]], "F_at_the_top": {"height_A": 1.32, "neighbours_A": {"Ru": [1.98, 1.98, 2.0]}, "next_atom_beyond_those_A": 2.59, "Voronoi_volume_A3": 10.9, "Bader_charge_e": -0.72}, "top_over_its_two_ends_eV": {"r²SCAN": [0.53, 0.45]}, "top_over_the_lowest_form_eV": {"r²SCAN": 0.53}}, {"hop": 2, "between_forms": ["D", "C"], "atoms_that_move_A": [["F", 1.46]], "F_at_the_top": {"height_A": 2.8, "neighbours_A": {"Ru": [1.95, 1.98, 2.0]}, "next_atom_beyond_those_A": 2.53, "Voronoi_volume_A3": 10.5, "Bader_charge_e": -0.72}, "top_over_its_two_ends_eV": {"r²SCAN": [0.54, 0.78]}, "top_over_the_lowest_form_eV": {"r²SCAN": 1.63}}, {"hop": 3, "between_forms": ["B", "D"], "atoms_that_move_A": [["F", 3.11]], "F_at_the_top": {"height_A": 2.55, "neighbours_A": {"Ru": [1.91, 1.91, 1.91]}, "next_atom_beyond_those_A": 2.62, "Voronoi_volume_A3": 10.3, "Bader_charge_e": -0.71}, "top_over_its_two_ends_eV": {"r²SCAN": [1.55, 0.55]}, "top_over_the_lowest_form_eV": {"r²SCAN": 1.64}}, {"hop": 4, "between_forms": ["B", "C"], "atoms_that_move_A": [["F", 2.32]], "F_at_the_top": {"height_A": 1.83, "neighbours_A": {"Ru": [1.95, 1.95, 2.02]}, "next_atom_beyond_those_A": 2.37, "Voronoi_volume_A3": 10.4, "Bader_charge_e": -0.72}, "top_over_its_two_ends_eV": {"r²SCAN": [1.72, 0.95]}, "top_over_the_lowest_form_eV": {"r²SCAN": 1.8}}], "lowest_route_along_[1-210]": {"hops_in_a_repeat": 2, "repeat_A": {"[1-210]": 2.7, "[10-1-2]": 0.0}, "highest_hop": 1, "migration_barrier_eV": {"r²SCAN": 0.53, "PBEsol": 0.48, "RPBE": 0.42}}, "lowest_route_along_[10-1-2]": {"hops_in_a_repeat": 3, "repeat_A": {"[1-210]": 1.35, "[10-1-2]": 4.86}, "highest_hop": 4, "migration_barrier_eV": {"r²SCAN": 1.8, "PBEsol": 1.76, "RPBE": 1.62}}}], "result": {"in the perfect crystal": {"carried_in_r²SCAN_by": "F as an interstitial", "activation_energy_eV": {"r²SCAN": 1.94, "PBEsol": 1.92, "RPBE": 1.95}}, "along [1-210]": {"carried_in_r²SCAN_by": "F as an interstitial", "activation_energy_eV": {"r²SCAN": 1.23, "PBEsol": 1.23, "RPBE": 1.27}}, "along [10-1-2]": {"carried_in_r²SCAN_by": "F as an interstitial", "activation_energy_eV": {"r²SCAN": 2.49, "PBEsol": 2.5, "RPBE": 2.47}}, "segregation_energy_eV_negative_if_bound": {"r²SCAN": -0.73, "PBEsol": -0.73, "RPBE": -0.7}, "easiest_top_over_the_lowest_state_in_the_perfect_crystal_eV": {"r²SCAN": 0.5, "PBEsol": 0.5, "RPBE": 0.56}, "easiest_direction_less_the_perfect_crystal_eV": {"r²SCAN": -0.71, "PBEsol": -0.7, "RPBE": -0.68}, "agreement": "The methods agree on the sign. In r²SCAN, PBEsol and RPBE the activation energy is lower along the boundary. They span 0.03 eV, or 4% of the largest.", "with_the_segregation_energy_counted": {"about": "That difference plus the segregation energy is the change in the activation energy of the flux of F, while it's dilute and in equilibrium with the perfect crystal. A strongly bound one soon fills its sites, and then gains less.", "easiest_direction_less_the_perfect_crystal_eV": {"r²SCAN": -1.44, "PBEsol": -1.42, "RPBE": -1.38}, "agreement": "The methods agree on the sign. In r²SCAN, PBEsol and RPBE that flux has a lower activation energy along the boundary. They span 0.06 eV, or 4% of the largest."}, "log10_rates": {"about": "The common logarithm of (kT/h) exp(−E/kT), per second, with that activation energy as E. The prefactor is assumed, and entropies and correlation are left out, so it may be off by a few powers of ten.", "at_100_C": {"easiest direction": {"r²SCAN": -3.7, "PBEsol": -3.7, "RPBE": -4.3, "spread": 0.6}, "perfect crystal": {"r²SCAN": -13.3, "PBEsol": -13.0, "RPBE": -13.4, "spread": 0.4}}, "at_400_C": {"easiest direction": {"r²SCAN": 3.9, "PBEsol": 3.9, "RPBE": 3.6, "spread": 0.3}, "perfect crystal": {"r²SCAN": -1.4, "PBEsol": -1.2, "RPBE": -1.5, "spread": 0.3}}}}, "structures": {"of": "F as an interstitial, at the boundary, relaxed in r²SCAN", "cell_A": [[6.7603, -4.8633, 0.0], [6.7603, 4.8633, 0.0], [0.0, 0.0, 28.8611]], "boundary_at_z_A": 14.43, "symbols": "Ru Ru Ru Ru Ru Ru Ru Ru Ru Ru Ru Ru Ru Ru Ru Ru Ru Ru Ru Ru Ru Ru Ru Ru Ru Ru Ru Ru Ru Ru Ru Ru Ru Ru Ru Ru Ru Ru Ru Ru Ru Ru Ru Ru Ru Ru Ru Ru Ru Ru Ru Ru Ru Ru Ru Ru Ru Ru Ru Ru Ru Ru Ru Ru Ru Ru Ru Ru Ru Ru Ru Ru Ru Ru Ru Ru Ru Ru Ru Ru Ru Ru Ru Ru Ru Ru Ru Ru Ru Ru Ru Ru Ru Ru Ru Ru Ru Ru Ru Ru Ru Ru Ru Ru Ru Ru Ru Ru Ru Ru Ru Ru Ru Ru Ru Ru Ru Ru Ru Ru Ru Ru Ru Ru Ru Ru Ru Ru Ru Ru Ru Ru Ru Ru Ru Ru Ru Ru Ru Ru F", "lowest_form_A": [[2.03, 2.2, 0.0], [0.68, 4.43, 0.0], [0.68, 0.77, 1.88], [0.68, 0.77, 26.98], [4.73, 2.2, 0.0], [3.38, 4.43, 0.0], [3.38, 0.77, 1.88], [3.38, 0.77, 26.98], [7.44, 2.2, 0.0], [6.08, 4.43, 0.0], [6.08, 0.77, 1.88], [6.08, 0.77, 26.98], [10.14, 2.2, 0.0], [8.79, 4.43, 0.0], [8.79, 0.77, 1.88], [8.79, 0.77, 26.98], [12.84, 2.2, 0.0], [11.49, 4.43, 0.0], [11.49, 0.77, 1.88], [11.49, 0.77, 26.98], [0.68, 3.34, 2.27], [2.03, 1.86, 3.96], [-0.68, 4.47, 4.28], [0.68, 2.98, 6.0], [2.03, 0.74, 6.34], [-0.68, 4.12, 8.04], [0.67, 1.88, 8.39], [2.05, 0.36, 10.1], [-0.67, 3.01, 10.42], [0.68, 1.28, 11.98], [0.67, 4.42, 12.31], [-0.87, 2.62, 14.72], [0.67, 0.38, 14.45], [0.67, 4.09, 16.37], [0.67, 1.5, 16.75], [-0.68, 2.99, 18.45], [2.03, 0.37, 18.76], [0.67, 1.86, 20.48], [-0.68, 4.11, 20.83], [2.02, 0.74, 22.52], [0.68, 2.98, 22.87], [-0.68, 4.47, 24.58], [2.03, 1.85, 24.9], [0.68, 3.34, 26.59], [3.38, 3.35, 2.27], [4.73, 1.86, 3.96], [2.03, 4.47, 4.28], [3.38, 2.98, 5.99], [4.73, 0.75, 6.34], [2.03, 4.12, 8.04], [3.38, 1.87, 8.38], [4.72, 0.39, 10.11], [2.02, 3.01, 10.42], [3.35, 1.5, 12.14], [3.36, 4.09, 12.54], [2.22, 2.62, 14.72], [3.4, 0.37, 14.45], [3.4, 4.11, 16.41], [3.38, 1.5, 16.74], [2.02, 2.99, 18.45], [4.74, 0.37, 18.79], [3.38, 1.86, 20.48], [2.02, 4.11, 20.83], [4.73, 0.74, 22.52], [3.38, 2.98, 22.87], [2.03, 4.47, 24.58], [4.73, 1.85, 24.9], [3.38, 3.34, 26.59], [6.08, 3.34, 2.27], [7.44, 1.86, 3.96], [4.73, 4.47, 4.28], [6.08, 2.99, 5.99], [7.43, 0.75, 6.34], [4.72, 4.12, 8.03], [6.07, 1.88, 8.38], [7.43, 0.41, 10.01], [4.71, 2.99, 10.43], [6.02, 1.58, 12.16], [6.06, 4.07, 12.56], [4.75, 2.61, 14.44], [6.08, 0.38, 14.43], [6.09, 4.09, 16.34], [6.08, 1.51, 16.73], [4.73, 2.99, 18.44], [7.43, 0.38, 18.76], [6.09, 1.87, 20.48], [4.73, 4.11, 20.82], [7.43, 0.74, 22.52], [6.08, 2.98, 22.87], [4.73, 4.47, 24.58], [7.44, 1.85, 24.9], [6.08, 3.34, 26.59], [8.79, 3.34, 2.27], [10.14, 1.86, 3.96], [7.44, 4.48, 4.28], [8.79, 2.99, 5.99], [10.14, 0.75, 6.34], [7.44, 4.11, 8.04], [8.8, 1.88, 8.38], [10.15, 0.39, 10.11], [7.43, 2.99, 10.43], [8.85, 1.57, 12.16], [8.81, 4.06, 12.56], [7.43, 2.63, 14.47], [8.78, 0.38, 14.43], [8.78, 4.09, 16.34], [8.78, 1.51, 16.73], [7.43, 2.99, 18.43], [10.13, 0.37, 18.79], [8.78, 1.87, 20.48], [7.43, 4.11, 20.82], [10.14, 0.74, 22.52], [8.79, 2.98, 22.87], [7.44, 4.47, 24.58], [10.14, 1.85, 24.9], [8.79, 3.34, 26.59], [11.49, 3.35, 2.27], [12.84, 1.86, 3.96], [10.14, 4.47, 4.28], [11.49, 2.98, 5.99], [12.84, 0.74, 6.34], [10.15, 4.12, 8.03], [11.49, 1.87, 8.38], [12.81, 0.36, 10.1], [10.16, 2.99, 10.43], [11.52, 1.5, 12.14], [11.5, 4.09, 12.54], [10.11, 2.61, 14.44], [11.47, 0.37, 14.45], [11.47, 4.11, 16.41], [11.48, 1.5, 16.74], [10.14, 2.99, 18.44], [12.84, 0.37, 18.76], [11.49, 1.86, 20.48], [10.14, 4.11, 20.82], [12.84, 0.74, 22.52], [11.49, 2.98, 22.87], [10.14, 4.47, 24.58], [12.84, 1.85, 24.9], [11.49, 3.34, 26.59], [0.67, 2.75, 13.36]], "top_of_the_easiest_route_A": [[2.03, 2.2, 0.0], [0.68, 4.43, 0.0], [0.68, 0.77, 1.88], [0.68, 0.77, 26.98], [4.73, 2.2, 0.0], [3.38, 4.43, 0.0], [3.38, 0.77, 1.88], [3.38, 0.77, 26.98], [7.44, 2.2, 0.0], [6.08, 4.43, 0.0], [6.08, 0.77, 1.88], [6.08, 0.77, 26.98], [10.14, 2.2, 0.0], [8.79, 4.43, 0.0], [8.79, 0.77, 1.88], [8.79, 0.77, 26.98], [12.84, 2.2, 0.0], [11.49, 4.43, 0.0], [11.49, 0.77, 1.88], [11.49, 0.77, 26.98], [0.68, 3.34, 2.27], [2.03, 1.86, 3.96], [-0.67, 4.47, 4.28], [0.68, 2.98, 6.0], [2.03, 0.74, 6.33], [-0.68, 4.11, 8.03], [0.68, 1.87, 8.38], [2.07, 0.36, 10.07], [-0.67, 3.0, 10.39], [0.72, 1.25, 11.98], [0.7, 4.38, 12.35], [-0.74, 2.64, 14.96], [0.68, 0.39, 14.45], [0.7, 4.14, 16.42], [0.68, 1.5, 16.77], [-0.68, 3.0, 18.46], [2.03, 0.38, 18.78], [0.67, 1.87, 20.48], [-0.68, 4.12, 20.83], [2.02, 0.74, 22.52], [0.67, 2.99, 22.87], [-0.68, 4.47, 24.58], [2.02, 1.86, 24.9], [0.67, 3.34, 26.6], [3.38, 3.34, 2.27], [4.73, 1.85, 3.96], [2.03, 4.47, 4.28], [3.38, 2.98, 5.99], [4.74, 0.74, 6.33], [2.03, 4.11, 8.03], [3.38, 1.87, 8.38], [4.73, 0.38, 10.1], [2.02, 3.0, 10.42], [3.35, 1.5, 12.14], [3.35, 4.06, 12.57], [2.08, 2.63, 14.65], [3.39, 0.39, 14.44], [3.38, 4.12, 16.37], [3.36, 1.53, 16.72], [2.02, 3.0, 18.46], [4.72, 0.38, 18.78], [3.37, 1.87, 20.48], [2.02, 4.12, 20.83], [4.73, 0.75, 22.53], [3.38, 2.99, 22.87], [2.02, 4.47, 24.58], [4.73, 1.86, 24.9], [3.38, 3.34, 26.59], [6.08, 3.34, 2.27], [7.44, 1.85, 3.96], [4.74, 4.47, 4.28], [6.09, 2.99, 5.99], [7.44, 0.74, 6.34], [4.73, 4.11, 8.03], [6.08, 1.87, 8.38], [7.45, 0.4, 10.04], [4.72, 2.98, 10.43], [6.05, 1.55, 12.16], [6.05, 4.06, 12.56], [4.73, 2.62, 14.44], [6.08, 0.37, 14.44], [6.08, 4.1, 16.34], [6.07, 1.53, 16.74], [4.72, 3.0, 18.44], [7.43, 0.39, 18.78], [6.08, 1.88, 20.48], [4.73, 4.11, 20.83], [7.43, 0.75, 22.53], [6.08, 2.99, 22.87], [4.73, 4.47, 24.58], [7.43, 1.86, 24.9], [6.08, 3.34, 26.6], [8.79, 3.34, 2.27], [10.14, 1.85, 3.96], [7.44, 4.47, 4.28], [8.79, 2.98, 5.99], [10.14, 0.74, 6.33], [7.44, 4.1, 8.03], [8.8, 1.87, 8.38], [10.15, 0.38, 10.11], [7.44, 2.98, 10.43], [8.86, 1.55, 12.16], [8.82, 4.05, 12.55], [7.43, 2.63, 14.46], [8.78, 0.38, 14.44], [8.78, 4.1, 16.34], [8.78, 1.52, 16.74], [7.43, 3.0, 18.44], [10.12, 0.37, 18.79], [8.78, 1.87, 20.49], [7.43, 4.11, 20.82], [10.13, 0.74, 22.53], [8.78, 2.99, 22.87], [7.43, 4.47, 24.58], [10.14, 1.86, 24.9], [8.78, 3.34, 26.59], [11.49, 3.34, 2.27], [12.85, 1.85, 3.96], [10.14, 4.47, 4.28], [11.49, 2.98, 5.99], [12.85, 0.74, 6.34], [10.15, 4.11, 8.02], [11.5, 1.87, 8.38], [12.83, 0.35, 10.08], [10.15, 2.99, 10.41], [11.47, 1.45, 12.06], [11.46, 4.16, 12.49], [10.14, 2.63, 14.45], [11.49, 0.41, 14.43], [11.44, 4.13, 16.44], [11.46, 1.49, 16.77], [10.13, 3.0, 18.46], [12.83, 0.38, 18.78], [11.48, 1.87, 20.48], [10.13, 4.12, 20.83], [12.84, 0.74, 22.52], [11.49, 2.99, 22.87], [10.14, 4.47, 24.58], [12.84, 1.86, 24.9], [11.49, 3.34, 26.6], [-0.03, 2.68, 13.11]]}, "run_times": ["search for forms and paths on the learned potential PET-MAD, 23 runs (95 to 141 atoms): 2 to 1,142 s each on 8 vCPUs (AMD EPYC, Intel Xeon).", "search for forms and paths on the learned potential PET-MAD, 2 runs (139 to 141 atoms): 1,239 to 3,178 s each on 16 vCPUs (AMD EPYC).", "force constants on the learned potential PET-MAD, from which DFT's optimiser starts, 17 runs (139 to 141 atoms): 33 to 198 s each on 8 vCPUs (AMD EPYC, Intel Xeon).", "r²SCAN relaxations of forms, paths and saddles in the DFT code, 19 runs (139 to 141 atoms): 14 to 153 s each on one H100.", "r²SCAN single point, with a search for lower electronic states, in the DFT code, 25 runs (96 to 141 atoms): 33 to 81 s each on one H100.", "PBEsol stresses of the perfect crystal, for its lattice, in the DFT code (2 atoms): 13 s on 16 vCPUs (AMD EPYC).", "PBEsol single point, with a search for lower electronic states, in the DFT code, 9 runs (139 to 141 atoms): 28 to 36 s each on one H100.", "RPBE stresses of the perfect crystal, for its lattice, in the DFT code (2 atoms): 13 s on 16 vCPUs (AMD EPYC).", "RPBE single point, with a search for lower electronic states, in the DFT code, 9 runs (139 to 141 atoms): 27 to 43 s each on one H100.", "r²SCAN relaxations of forms, paths and saddles in the DFT code, 8 runs (96 to 97 atoms): 221 to 1,678 s each on 8 vCPUs (AMD EPYC 9755, Intel Xeon).", "PBEsol single point, with a search for lower electronic states, in the DFT code, 4 runs (96 to 97 atoms): 311 to 858 s each on 8 vCPUs (AMD EPYC, AMD EPYC 9755).", "RPBE single point, with a search for lower electronic states, in the DFT code, 4 runs (96 to 97 atoms): 413 to 688 s each on 8 vCPUs (AMD EPYC, AMD EPYC 9755)."]}